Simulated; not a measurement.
{"property": "local vibrational modes of a defect", "host": "hafnon, HfSiO₄", "formula": "HfSiO4", "defect": "a vacancy of O paired with an interstitial H", "symbol": "v_O–H_i", "charge": "-3", "space_group_of_the_host": "I4_1/amd", "series": ["Local modes of an interstitial H paired with another defect, in hafnon, HfSiO₄", "Local modes of v_O–H_i in hafnon, HfSiO₄, by charge", "Local modes of v_O–H_i(-3) across hosts"], "method": "Every value is calculated by DFT, and not measured, in the plane-wave PAW program VASP 6.6.1, and is in the meta-GGA r²SCAN unless it's under another method's name. The cell has 96 sites, on the lattice of r²SCAN in our DFT code, with one mean-value k-point, a cutoff of 500 eV and the PAW files H_GW, Hf_sv_GW, O_GW_new and Si. Its charge has a uniform background, and its forces no correction for that. Each run began with a rough one in PBEsol, from neutral atoms, whose mismatch in charge can set off a BRMIX warning there. The form and spin that it starts from were the lowest at this charge in HSE06, in a search of many sites, shapes and spins in our DFT code, on an earlier build, in which this charge is stable for some Fermi levels. That leaves out states whose carrier spreads into the host's bands. Such a search misses a lower form in about 4% of cases. r²SCAN relaxed that start, and moved the light atom (H#1) by ±0.02 Å along three axes. The other force constants began as the perfect supercell's in r²SCAN, with guessed springs for new bonds. Those that a local mode needs were then calculated, by further moves along it, until at least 95% of it lay along calculated moves. That analysis is by our own code. To compare methods, the screened hybrid HSE06 and the GGAs PBEsol and RPBE were each set to relax the defect in that cell, and to move it there along the highest of those modes, up to three (only the highest of a degenerate set), allowing for a small change in their shape. All keep that one lattice. Each method's own would change its values. There is no dispersion term, spin–orbit coupling, temperature or zero-point expansion of the lattice.", "lab_check": "For modes of H, r²SCAN passed a check against 43 measured lines, mostly stretches, in Si, Ge, III–V and II–VI compounds and oxides. Taking the anharmonic fundamental where one is given, it was 3.3% off on average and 12% at worst, and its changes between defects in one host were 15% off, with the right sign in all 61 that were over 3%. Ten of those stretches have only a harmonic value, which was 5% too high on average. With the same anharmonic shifts, HSE06 was about 4% off (mostly too high), PBEsol 6% (mostly too low) and RPBE 3%. Over both H and heavier atoms, 45 isotope shifts were 4.6% off. Most of the measured lines were read in abstracts, reviews and tables, and no mode in a gap of the host's bands was among them.", "known_error": "In 95 defects in oxides, nitrides and other crystals with wide gaps, a cell of about twice this size changed local modes by 0.5% on average and 2.6% at most, but for one that relaxed otherwise. A 2×2×2 k-mesh changed those of about 120 defects by 0.2% on average and 3% at most. Harder PAW files at 950 eV changed 115 defects' modes by 0.5% on average and 7% at most. Moving every atom changed three defects' by at most 0.2%. A mode near a band's edge can count as local in one cell and not in another, and one can be missed if it's weakly localised, above all in a gap, or if it lies mostly on a displaced neighbour. Under 1,000 cm⁻¹ HSE06's values, which come from its forces, are now and then rough. ", "definitions": "A local mode here lies outside the perfect crystal's phonon bands (over 1% above their top, or in a gap and 2.5% clear of them), and has at least 30% of its kinetic energy on the light atoms and their neighbours. The defect's other atoms may have modes of their own, which are given apart, and only where they were calculated and lie over 2% above the bands. The point group is that of the atoms within about 3 Å of the defect, to 0.05 Å. Modes that it makes degenerate are given as one, at their mean, since the cell's shape and its k-points can split them, and can lower the point group too. Wavenumbers are harmonic unless they're called anharmonic, and are for each element's commonest isotope. Whether a mode shows in infrared absorption or Raman scattering isn't calculated. A light atom's force constants and own wavenumbers are with every other atom held, along its three principal axes, and aren't lines of a spectrum. Its quartiles are those of the wavenumbers among which its kinetic energy along that axis is shared once all atoms move. Inside the host's bands these are rough, since they rest mostly on the perfect crystal's force constants, and are no sharp lines. A small v is a vacancy.", "structure_in_r²SCAN": {"shape": "One H lies between the sites, with 1 Si at 1.74 Å and 1 Hf at 1.86 Å. A 3-fold site of O is empty, 1.08 Å from the H. Of the host's other atoms, these have drawn together: Si–Hf from 3.61 to 2.52 Å. Of the host's other atoms, these have drawn apart: O–Hf from 2.26 to 3.04 Å.", "point_group": "C1", "atoms_Å": {"H#1": "0.000 0.000 0.000", "Si#2": "-1.136 0.694 1.125", "Hf#3": "-1.066 -1.528 -0.060", "O#4": "1.093 1.223 -1.418", "Hf#5": "-1.077 1.055 -1.684"}, "largest_force_left_eV/Å": 0.005}, "electrons_in_r²SCAN": {"net_spin_μB": 0, "least_gap_within_one_spin_at_the_k_point_eV": 1.33, "energies_of_other_net_spins_above_it_unrelaxed_eV": {"2 μB": 1.51}}, "top_of_the_host's_phonon_bands_in_r²SCAN": "1117 cm⁻¹, from the force constants of a perfect cell of 180 sites. Those lack the long-range field of the longest longitudinal optical waves, which may lie higher, or in a gap. Without that field a gap among the optical bands can also close, and a mode in it then isn't listed.", "local_modes": [{"r²SCAN_wavenumber_cm⁻¹": 1700, "degeneracy": 1, "lies": "52% above the host's phonon bands", "motion": "It mainly stretches Hf#3–H#1.", "shares_of_its_kinetic_energy": {"H#1": 0.99}, "moves_for_a_longest_of_1": {"H#1": "0.74 0.66 -0.15"}, "changes_of_bonds_with_those_moves": {"H#1–Si#2": 0.32, "H#1–Hf#3": 0.96, "H#1–O#4": -0.86}, "direction_of_H#1's_move": "82° from the c axis", "isotopes_in_r²SCAN": [{"change": "D in place of H at H#1", "wavenumber_cm⁻¹": 1211, "shift_cm⁻¹": -489.0, "ratio_of_H's_to_D's": 1.404}], "by_method_cm⁻¹": {"r²SCAN": 1700, "HSE06": 1709, "PBEsol": 1626, "RPBE": 1644}, "methods'_range_as_%_of_their_mean": 5.0}, {"r²SCAN_wavenumber_cm⁻¹": 1306, "degeneracy": 1, "lies": "17% above the host's phonon bands", "shares_of_its_kinetic_energy": {"H#1": 0.98}, "moves_for_a_longest_of_1": {"H#1": "0.56 -0.72 -0.41"}, "changes_of_bonds_with_those_moves": {"H#1–Si#2": 0.93, "H#1–Hf#3": -0.28, "H#1–O#4": -0.15, "H#1–Hf#5": 0.3}, "direction_of_H#1's_move": "66° from the c axis", "isotopes_in_r²SCAN": [{"change": "D in place of H at H#1", "no_value": "It then mixes with other modes, or no longer counts as local."}], "by_method_cm⁻¹": {"r²SCAN": 1306, "HSE06": 1298, "PBEsol": 1249, "RPBE": 1309}, "methods'_range_as_%_of_their_mean": 4.6}], "light_atoms_in_r²SCAN": [{"atom": "H#1", "neighbours_Å": {"Si#2": 1.743, "Hf#3": 1.864, "O#4": 2.168, "Hf#5": 2.26}, "principal_axes": [{"axis": "0.74 0.66 -0.14", "force_constant_eV/Å²": 10.6, "own_wavenumber_cm⁻¹": 1691, "quartiles_cm⁻¹": [1700, 1700, 1700]}, {"axis": "-0.56 0.72 0.41", "force_constant_eV/Å²": 6.23, "own_wavenumber_cm⁻¹": 1296, "quartiles_cm⁻¹": [1310, 1310, 1310]}, {"axis": "0.38 -0.22 0.90", "force_constant_eV/Å²": 1.37, "own_wavenumber_cm⁻¹": 608, "quartiles_cm⁻¹": [590, 650, 660]}], "harmonic_zero_point_energy_saved_by_D_meV": 65}], "bonds_by_method_Å": {"H#1–Si#2": {"r²SCAN": 1.743, "HSE06": 1.753, "PBEsol": 1.769, "RPBE": 1.729}}, "host_crystal": {"primitive_cell_Å": ["3.2906 3.2906 2.9854", "-3.2906 -3.2906 2.9854", "3.2906 -3.2906 -2.9854"], "supercell_matrices": {"96 sites": [[-2, 0, 0], [0, 0, -2], [-2, -2, -2]]}}, "run_times": ["r²SCAN relaxation, force constants and local modes, in VASP, in the small cell (96 atoms): 2,542 s on 16 vCPUs (Intel Xeon).", "HSE06 relaxation and displacements, in VASP, in the small cell (96 atoms): 4,039 s on 32 vCPUs (AMD EPYC).", "PBEsol relaxation and displacements, in VASP, in the small cell (96 atoms): 738 s on 16 vCPUs (AMD EPYC).", "RPBE relaxation and displacements, in VASP, in the small cell (96 atoms): 1,092 s on 16 vCPUs (AMD EPYC).", "r²SCAN single point at another spin, in VASP, in the small cell (96 atoms): 521 s on 16 vCPUs (AMD EPYC)."]}